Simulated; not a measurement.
{"material": "Pnma CaSnO₃(100) on Ia-3 Gd₂O₃(110)", "family": "junctions of semiconductors and insulators", "design": {"substrate": "Gd2O3", "film": "CaSnO3", "fit": 1}, "method": "One abrupt interface between two stoichiometric slabs in vacuum, at 0 K, with the film strained to the substrate. Indices are on the axes of each space group's standard setting. Each crystal was relaxed beforehand in r²SCAN+rVV10 in VASP. The learned potential PET-MAD ranked its faces and endings, and with D3 chose the arrangement, and but for magnetic metals and some other magnets set the film's thinning and inner displacements and each slab's far face, which DFT holds as they are. r²SCAN+rVV10 in our DFT code (PAW, 480 eV, dipole correction) relaxed up to 6 Å on each side of the interface, and the same atoms of each slab alone, for up to three pairs of endings. The values are those of the pair with the highest work of separation less the cost of its two cuts, which is the potential's less what the bare slabs gain in DFT. Band edges are those of the unstrained bulk crystals in HSE06, plus any spin–orbit shift from r²SCAN in VASP, lined up by the atoms' potentials in each slab's middle, and followed to the interface along any field there.", "check_against_measurements": {"summary": "The valence offsets were compared with published measurements on 103 pairs, whatever face was measured, and the conduction offsets on 40, many of them derived from measured gaps. They were 0.91 and 0.93 eV off (root mean square). Half of the valence offsets were within 0.38 eV, but 19 missed by over 1 eV, and the worst by 3.9 eV. Sorted afterwards, those with a face that is said to be made neutral by a partly filled plane, or with a warning of a field, did no better than predicting no change, and those with a gap of over 6 eV were about 1.2 eV off. The work and the dipole are unchecked. About a fifth of the library was added after this comparison: most of its magnets, ordered alloys and semimetals, every crystal of over 24 atoms, and those with Pr, Nd or a noble gas.", "properties": {"valence offset": {"bar": "missed, with a mean error in a change of 0.92 eV, against a bar of 0.35 and 1.76 for predicting no change", "least_change_taken_as_resolved": "0.95 eV"}, "conduction offset": {"bar": "missed, with a mean error in a change of 0.70 eV, against a bar of 0.35 and 1.42 for predicting no change", "least_change_taken_as_resolved": "0.95 eV"}}}, "known_limit": "Where our DFT code holds a lanthanide's 4f shell in the core, it uses pslibrary's PAW files with an added f projector. That projector was set by agreement with VASP, so a repeat in VASP isn't wholly independent.", "warnings": ["The 4f electrons of Gd are held in the core, as for a trivalent atom, by pslibrary's PAW files with an added f projector that was set by agreement with VASP.", "Only those faces of Gd₂O₃ that have small cells were tried, so it may have one of lower energy.", "Nothing tests how far the two crystals would react in time, or whether this interface could be grown. Other faces, endings or oxygen contents can give very different values."], "caution": "Some of these results are doubtful; see the notes after them.", "substrate": {"formula": "Gd2O3", "space_group": "Ia-3", "lattice_lengths_A": [10.717, 10.717, 10.717], "face": "(110)", "cells_in_the_ending": 1, "outer_planes_before_relaxing": "GdO₃, Gd₃O₂ at 0.4 Å, O at 0.6 Å, Gd₃O₃ at 2.1 Å", "on_the_relaxed_bare_face": "each element's outermost atom lies at a depth of 0.0 Å for O and 0.2 Å for Gd", "hse06_gap_eV": 5.39, "r2scan_rvv10_gap_without_spin_orbit_coupling_eV": 4.34, "spin_orbit_coupling_included": true, "bare_ionisation_energy_eV": 5.9, "bare_electron_affinity_eV": 0.5}, "film": {"formula": "CaSnO3", "space_group": "Pnma", "lattice_lengths_A": [5.683, 7.885, 5.51], "face": "(100)", "cells_in_the_ending": 1, "outer_planes_before_relaxing": "O₂, CaO at 0.9 Å, Sn₂O at 1.2 Å, Ca at 1.4 Å", "on_the_relaxed_bare_face": "each element's outermost atom lies at a depth of 0.0 Å for O, 0.4 Å for Ca and 0.9 Å for Sn", "note": "The lattice lengths are the unstrained crystal's, and the bare levels the strained film's.", "hse06_gap_eV": 4.21, "r2scan_rvv10_gap_without_spin_orbit_coupling_eV": 3.25, "spin_orbit_coupling_included": true, "bare_ionisation_energy_eV": 8.3, "bare_electron_affinity_eV": 4.09}, "fit": "2 cells of CaSnO₃(100) on 1 of Gd₂O₃(110), with [01-1] along [1-1-1], in 81.2 Å² and 240 atoms; the film is strained by −2.8% and −3.9% in the plane and +2.5% along its normal", "values": {"valence_offset_eV": -1.49, "conduction_offset_eV": -2.67, "work_of_separation_J_per_m2": 1.46, "shortest_distance_across_A": 2.19, "interface_dipole_eV": 0.91, "alignment": "staggered (type II), with the lower conduction edge in CaSnO₃ and the higher valence edge in Gd₂O₃"}, "standard_errors": {"work_of_separation_J_per_m2": 0.01, "valence_offset_eV": 0.07, "conduction_offset_eV": 0.07, "interface_dipole_eV": 0.03}, "definitions": {"valence_offset_eV": "The film's valence edge less the substrate's.", "conduction_offset_eV": "The film's conduction edge less the substrate's.", "work_of_separation_J_per_m2": "The energy to part the interface into two relaxed slabs, with the film still strained.", "shortest_distance_across_A": "The shortest distance between an atom of the substrate and one of the film.", "interface_dipole_eV": "How far joining raises the film's levels against the substrate's, from where a common vacuum level puts them.", "standard_errors": "Rough allowances for tied endings, a field in a slab, charge in r²SCAN's bands or a semimetal's gap on the k-mesh. They aren't statistical, and leave out the method's own error."}, "search": ["the learned potential PET-MAD, with D3's dispersion, relaxed 32 placings of 2 pairs of endings, and has a work of separation of 1.59 J/m² for this one", "Gd₂O₃ ends, before relaxing and in one cell of its face, in GdO₃, Gd₃O₂ at 0.4 Å, O at 0.6 Å, Gd₃O₃ at 2.1 Å", "CaSnO₃ ends, before relaxing and in one cell of its face, in O₂, CaO at 0.9 Å, Sn₂O at 1.2 Å, Ca at 1.4 Å", "the potential has no spin, and was given Y in place of Gd"], "other_endings": ["in the same DFT with Gd₂O₃ ending in Gd₃O₃, GdO₃ at 0.4 Å, GdO₃ at 1.9 Å, Gd₃O₂ at 2.2 Å, which ranks 0.01 J/m² behind: valence offset −1.64 eV, conduction offset −2.82 eV, dipole +0.97 eV and work of separation 1.45 J/m², with a bare ionisation energy of 5.69 eV for Gd₂O₃ and Ca–O nearest across (its joined cell's furthest atom, of Ca, moved 1.42 Å; less sure, for a rearranged joined cell, a rearranged bare slab, the start of a reaction or of mixing and an unsettled relaxation)", "another pair of endings ties with the first, in this ranking or in the potential's alone, so its values could have come first"], "bonding": "shortest distance across 2.19 Å (Ca–O, the film's atom first); contacts within 1.17 times their covalent radii and 0.7 Å of both atoms' shortest: Ca–O 3.7 per nm² at 2.19–2.32 Å, O–Gd 4.9 per nm² at 2.28–2.34 Å", "structure": {"cell_A": [[9.281, 0.0, 0.0], [-3.094, 8.75, 0.0], [0.0, 0.0, 51.84]], "symbols": "Gd O O O Gd Gd O O O Gd O Gd O O Gd Gd O O Gd O Gd O O O Gd Gd O O O Gd O Gd O O Gd Gd O O Gd O Gd O O O Gd Gd O O O Gd O Gd O O Gd Gd O O Gd O Gd O O O Gd Gd O O O Gd O Gd O O Gd Gd O O Gd O Gd O O O Gd Gd O O O Gd O Gd O O Gd Gd O O Gd O O O Ca O Sn Sn O Ca O O O O Ca O Sn Sn O Ca O O O O Ca O Sn Sn O Ca O O O O Ca O Sn Sn O Ca O O O O Ca O Sn Sn O Ca O O O O Ca O Sn Sn O Ca O O O O Ca O Sn Sn O Ca O O O O Ca O Sn Sn O Ca O O O O Ca O Sn Sn O Ca O O O O Ca O Sn Sn O Ca O O O O Ca O Sn Sn O Ca O O O O Ca O Sn Sn O Ca O O O O Ca O Sn Sn O Ca O O O O Ca O Sn Sn O Ca O O", "substrate_atoms": 100, "positions_from_the_learned_potential_A": [[1.77, 5.19, 6.74], [5.5, 8.12, 6.71], [5.23, 0.87, 6.67], [3.97, 5.2, 6.79], [4.45, 2.97, 6.94], [-1.78, 7.34, 6.94], [6.57, 3.3, 7.08], [2.1, 3.13, 7.02], [-0.42, 5.6, 6.9], [7.39, 1.2, 7.1], [-0.76, 8.65, 8.27], [4.45, 6.7, 8.29], [2.08, 6.52, 8.41], [-0.49, 2.3, 8.56], [-1.51, 4.33, 8.53], [1.52, 8.74, 8.59], [6.69, 6.4, 8.7], [4.06, 2.18, 8.94], [1.71, 2.02, 8.87], [6.86, 0.11, 8.94], [-1.33, 7.49, 10.3], [6.68, 3.29, 10.34], [4.11, 5.67, 10.31], [-0.48, 5.33, 10.43], [1.74, 5.74, 10.51], [7.92, 1.39, 10.5], [2.07, 3.52, 10.57], [0.83, 7.92, 10.66], [0.86, 0.79, 10.67], [4.46, 3.44, 10.73], [3.95, 8.74, 12.02], [7.54, 4.51, 12.1], [-2.35, 6.8, 12.12], [3.83, 1.87, 12.25], [4.64, 6.56, 12.34], [1.55, 2.19, 12.34], [-0.74, 2.5, 12.44], [2.35, 6.32, 12.57], [1.74, 8.61, 12.58], [5.33, 4.38, 12.66], [7.93, 0.96, 14.0], [2.24, 3.55, 14.07], [-0.86, 5.19, 14.08], [1.01, 0.88, 14.16], [-1.74, 7.38, 14.24], [4.45, 3.01, 14.24], [0.49, 7.81, 14.31], [5.18, 7.49, 14.39], [5.7, 1.11, 14.4], [1.35, 5.61, 14.47], [5.45, 4.3, 15.81], [1.35, 2.32, 15.89], [8.27, 2.14, 15.91], [2.6, 6.7, 16.04], [4.64, 0.0, 16.13], [-1.55, 4.38, 16.13], [3.58, 2.05, 16.22], [-2.08, 6.61, 16.36], [4.83, 6.43, 16.37], [0.74, 4.45, 16.45], [4.83, 3.14, 17.79], [0.49, 7.64, 17.86], [1.01, 1.26, 17.87], [5.7, 0.94, 17.95], [7.93, 1.37, 18.02], [1.74, 5.74, 18.02], [5.18, 7.87, 18.1], [7.04, 3.56, 18.18], [3.95, 5.2, 18.19], [-1.74, 7.79, 18.26], [0.85, 4.37, 19.53], [4.42, 0.15, 19.66], [3.81, 2.41, 19.62], [6.94, 6.23, 19.79], [1.55, 2.19, 19.87], [4.66, 6.56, 19.88], [2.37, 6.9, 19.92], [8.54, 1.96, 20.08], [-1.34, 4.23, 20.1], [-0.89, 8.75, 20.22], [1.78, 5.36, 21.49], [5.33, 7.91, 21.61], [5.29, 0.88, 21.57], [4.11, 5.24, 21.62], [4.45, 3.03, 21.8], [-1.76, 7.35, 21.86], [6.67, 3.43, 21.82], [2.15, 3.14, 21.83], [-0.46, 5.47, 21.9], [7.55, 1.22, 22.02], [-0.77, 8.69, 23.3], [4.37, 6.75, 23.33], [2.13, 6.65, 23.17], [-0.38, 2.4, 23.25], [-1.45, 4.32, 23.46], [1.52, 8.71, 23.5], [6.6, 6.2, 23.7], [4.0, 2.29, 23.93], [1.72, 1.98, 23.62], [6.89, 0.1, 23.86], [5.81, 1.87, 45.17], [2.88, 3.95, 45.17], [3.77, 8.67, 44.77], [2.63, 0.48, 44.65], [0.71, 1.01, 44.25], [0.67, 7.6, 44.25], [-0.67, 2.39, 44.93], [3.86, 2.23, 44.08], [2.01, 8.69, 43.1], [4.39, 7.01, 43.1], [6.12, 2.66, 42.42], [3.52, 4.5, 42.43], [2.35, 6.65, 41.66], [3.49, 1.7, 41.68], [2.27, 3.25, 41.38], [5.36, 1.07, 41.38], [7.25, 0.46, 41.13], [5.32, 4.29, 40.98], [1.67, 8.26, 40.17], [4.09, 6.55, 40.17], [5.62, 2.15, 39.62], [3.21, 3.86, 39.62], [3.76, 8.65, 38.82], [2.62, 0.47, 38.71], [0.72, 1.07, 38.45], [0.72, 7.63, 38.45], [8.11, 1.67, 38.2], [3.87, 2.24, 38.08], [2.01, 8.73, 37.29], [4.43, 7.03, 37.28], [5.97, 2.65, 36.7], [3.56, 4.35, 36.71], [2.32, 6.61, 35.91], [3.47, 1.67, 35.79], [2.27, 3.26, 35.54], [5.36, 1.07, 35.54], [7.26, 0.47, 35.28], [5.31, 4.27, 35.17], [1.66, 8.23, 34.37], [4.07, 6.53, 34.37], [5.62, 2.15, 33.79], [3.21, 3.86, 33.79], [3.76, 8.65, 33.0], [2.62, 0.47, 32.88], [0.72, 1.07, 32.63], [0.72, 7.63, 32.63], [8.11, 1.67, 32.37], [3.87, 2.24, 32.26], [2.01, 8.73, 31.46], [4.43, 7.03, 31.46], [5.99, 2.63, 30.85], [3.54, 4.35, 30.88], [2.33, 6.58, 30.18], [3.51, 1.71, 29.93], [2.25, 3.26, 29.72], [5.4, 1.03, 29.67], [7.28, 0.47, 29.4], [5.29, 4.26, 29.39], [1.52, 8.13, 28.76], [4.05, 6.34, 28.71], [5.57, 2.05, 27.84], [3.1, 3.77, 27.87], [3.81, 8.7, 26.09], [2.5, 0.29, 27.12], [0.68, 1.09, 27.0], [0.76, 7.55, 27.03], [8.15, 1.71, 26.47], [3.8, 2.09, 26.27], [4.73, 0.0, 25.75], [4.48, 6.65, 25.61], [-0.38, 6.25, 45.17], [5.97, 8.32, 45.17], [0.68, 4.29, 44.77], [5.72, 4.85, 44.65], [3.81, 5.39, 44.25], [6.86, 3.23, 44.25], [2.43, 6.76, 44.93], [-2.32, 6.61, 44.08], [-1.09, 4.32, 43.1], [1.3, 2.63, 43.1], [-0.07, 7.04, 42.42], [0.42, 0.12, 42.43], [-0.75, 2.27, 41.66], [6.58, 6.07, 41.68], [5.37, 7.63, 41.38], [-0.83, 5.45, 41.38], [1.07, 4.84, 41.13], [-0.87, 8.67, 40.98], [7.86, 3.88, 40.17], [0.99, 2.17, 40.17], [-0.57, 6.53, 39.62], [6.3, 8.23, 39.62], [0.67, 4.27, 38.82], [5.71, 4.84, 38.71], [3.82, 5.44, 38.45], [6.91, 3.26, 38.45], [1.92, 6.04, 38.2], [-2.32, 6.61, 38.08], [-1.08, 4.36, 37.29], [1.33, 2.65, 37.28], [-0.21, 7.03, 36.7], [-2.63, 8.73, 36.71], [-0.77, 2.24, 35.91], [6.56, 6.04, 35.79], [5.36, 7.63, 35.54], [-0.82, 5.44, 35.54], [1.07, 4.84, 35.28], [-0.88, 8.65, 35.17], [7.85, 3.86, 34.37], [0.98, 2.15, 34.37], [-0.57, 6.53, 33.79], [6.3, 8.23, 33.79], [0.67, 4.27, 33.0], [5.71, 4.84, 32.88], [3.82, 5.44, 32.63], [6.91, 3.26, 32.63], [1.92, 6.04, 32.37], [-2.32, 6.61, 32.26], [-1.08, 4.36, 31.46], [1.33, 2.65, 31.46], [-0.23, 7.0, 30.89], [-2.65, 8.73, 30.85], [8.47, 2.21, 30.17], [6.56, 6.06, 29.92], [5.34, 7.63, 29.64], [-0.83, 5.44, 29.71], [1.06, 4.85, 29.39], [-0.84, 8.67, 29.47], [7.78, 3.8, 28.67], [0.92, 2.08, 28.71], [-0.66, 6.38, 27.83], [6.14, 8.09, 27.71], [0.61, 4.19, 27.07], [5.52, 4.59, 26.9], [3.7, 5.48, 26.97], [6.97, 3.22, 26.96], [1.82, 5.94, 26.47], [6.76, 6.39, 26.03], [-1.29, 4.41, 25.72], [1.51, 2.45, 25.8]], "relaxed_positions_A": [[1.77, 5.19, 6.74], [5.5, 8.12, 6.71], [5.23, 0.87, 6.67], [3.97, 5.2, 6.79], [4.45, 2.97, 6.94], [-1.78, 7.34, 6.94], [6.57, 3.3, 7.08], [2.1, 3.13, 7.02], [-0.42, 5.6, 6.9], [7.39, 1.2, 7.1], [-0.76, 8.65, 8.27], [4.45, 6.7, 8.29], [2.08, 6.52, 8.41], [-0.49, 2.3, 8.56], [-1.51, 4.33, 8.53], [1.52, 8.74, 8.59], [6.69, 6.4, 8.7], [4.06, 2.18, 8.94], [1.71, 2.02, 8.87], [6.86, 0.11, 8.94], [-1.33, 7.49, 10.3], [6.68, 3.29, 10.34], [4.11, 5.67, 10.31], [-0.48, 5.33, 10.43], [1.74, 5.74, 10.51], [7.92, 1.39, 10.5], [2.07, 3.52, 10.57], [0.83, 7.92, 10.66], [0.86, 0.79, 10.67], [4.46, 3.44, 10.73], [3.95, 8.74, 12.02], [7.54, 4.51, 12.1], [-2.35, 6.8, 12.12], [3.83, 1.87, 12.25], [4.64, 6.56, 12.34], [1.55, 2.19, 12.34], [-0.74, 2.5, 12.44], [2.35, 6.32, 12.57], [1.74, 8.61, 12.58], [5.33, 4.38, 12.66], [7.93, 0.96, 14.0], [2.24, 3.55, 14.07], [-0.86, 5.19, 14.08], [1.01, 0.88, 14.16], [-1.74, 7.38, 14.24], [4.45, 3.01, 14.24], [0.49, 7.81, 14.31], [5.18, 7.49, 14.39], [5.7, 1.11, 14.4], [1.35, 5.61, 14.47], [5.45, 4.3, 15.81], [1.35, 2.32, 15.89], [8.27, 2.14, 15.91], [2.6, 6.7, 16.04], [4.64, 0.0, 16.13], [-1.55, 4.38, 16.13], [3.58, 2.05, 16.22], [-2.08, 6.61, 16.36], [4.83, 6.43, 16.37], [0.74, 4.45, 16.45], [4.83, 3.14, 17.79], [0.49, 7.64, 17.86], [1.01, 1.26, 17.87], [5.7, 0.94, 17.95], [7.93, 1.37, 18.02], [1.74, 5.74, 18.02], [5.18, 7.87, 18.1], [7.04, 3.56, 18.18], [3.95, 5.2, 18.19], [-1.74, 7.79, 18.26], [0.84, 4.37, 19.58], [4.43, 0.15, 19.68], [3.84, 2.43, 19.7], [6.94, 6.25, 19.84], [1.55, 2.18, 19.9], [4.66, 6.56, 19.91], [2.37, 6.9, 19.98], [8.53, 1.94, 20.13], [-1.35, 4.22, 20.13], [-0.88, 8.75, 20.28], [1.78, 5.35, 21.54], [5.33, 7.89, 21.69], [5.29, 0.85, 21.67], [4.11, 5.24, 21.69], [4.44, 3.02, 21.87], [-1.76, 7.36, 21.91], [6.68, 3.44, 21.91], [2.13, 3.13, 21.92], [-0.47, 5.47, 21.98], [7.54, 1.21, 22.09], [-0.79, 8.7, 23.42], [4.4, 6.72, 23.43], [2.11, 6.59, 23.33], [-0.41, 2.37, 23.4], [-1.45, 4.33, 23.56], [1.51, 8.68, 23.6], [6.62, 6.22, 23.86], [4.02, 2.32, 24.08], [1.71, 2.0, 23.74], [6.89, 0.08, 23.98], [5.8, 1.87, 45.31], [2.87, 3.94, 45.31], [3.76, 8.67, 44.92], [2.62, 0.48, 44.79], [0.7, 1.01, 44.39], [0.66, 7.6, 44.39], [-0.68, 2.38, 45.07], [3.85, 2.23, 44.23], [2.0, 8.69, 43.24], [4.38, 7.0, 43.24], [6.11, 2.66, 42.57], [3.51, 4.49, 42.57], [2.34, 6.65, 41.8], [3.48, 1.69, 41.83], [2.27, 3.25, 41.52], [5.35, 1.07, 41.52], [7.24, 0.46, 41.28], [5.31, 4.29, 41.12], [1.66, 8.25, 40.32], [4.08, 6.55, 40.32], [5.61, 2.15, 39.76], [3.2, 3.86, 39.76], [3.75, 8.65, 38.97], [2.61, 0.46, 38.85], [0.71, 1.07, 38.6], [0.71, 7.63, 38.6], [8.1, 1.67, 38.34], [3.86, 2.24, 38.23], [2.01, 8.73, 37.43], [4.42, 7.02, 37.43], [5.96, 2.65, 36.85], [3.55, 4.35, 36.85], [2.31, 6.61, 36.06], [3.46, 1.67, 35.94], [2.26, 3.25, 35.68], [5.35, 1.06, 35.69], [7.25, 0.46, 35.43], [5.3, 4.27, 35.31], [1.65, 8.23, 34.52], [4.06, 6.53, 34.52], [5.61, 2.15, 33.94], [3.2, 3.86, 33.94], [3.75, 8.65, 33.14], [2.61, 0.46, 33.03], [0.71, 1.07, 32.77], [0.71, 7.63, 32.77], [8.1, 1.67, 32.52], [3.86, 2.24, 32.4], [2.01, 8.73, 31.61], [4.42, 7.02, 31.61], [5.97, 2.63, 31.02], [3.54, 4.34, 31.04], [2.32, 6.59, 30.33], [3.5, 1.7, 30.09], [2.25, 3.26, 29.86], [5.39, 1.04, 29.81], [7.27, 0.47, 29.58], [5.28, 4.26, 29.52], [1.5, 8.14, 28.91], [4.04, 6.35, 28.87], [5.56, 2.08, 28.01], [3.11, 3.78, 28.03], [3.81, 8.7, 26.16], [2.5, 0.3, 27.24], [0.68, 1.1, 27.15], [0.77, 7.57, 27.17], [8.13, 1.7, 26.67], [3.8, 2.1, 26.38], [4.73, 0.01, 25.89], [4.49, 6.65, 25.76], [-0.39, 6.24, 45.31], [5.96, 8.32, 45.31], [0.67, 4.29, 44.92], [5.71, 4.85, 44.79], [3.8, 5.38, 44.39], [6.85, 3.23, 44.39], [2.42, 6.76, 45.07], [-2.33, 6.6, 44.23], [-1.1, 4.32, 43.24], [1.29, 2.63, 43.24], [-0.08, 7.03, 42.57], [0.42, 0.12, 42.57], [-0.76, 2.27, 41.8], [6.57, 6.07, 41.83], [5.36, 7.63, 41.52], [-0.84, 5.45, 41.52], [1.06, 4.83, 41.28], [-0.87, 8.67, 41.12], [7.85, 3.88, 40.32], [0.98, 2.17, 40.32], [-0.58, 6.53, 39.76], [6.29, 8.23, 39.76], [0.66, 4.27, 38.97], [5.7, 4.84, 38.85], [3.81, 5.44, 38.6], [6.9, 3.25, 38.6], [1.91, 6.04, 38.34], [-2.33, 6.61, 38.23], [-1.09, 4.35, 37.43], [1.32, 2.65, 37.43], [-0.22, 7.02, 36.85], [-2.64, 8.73, 36.85], [-0.78, 2.23, 36.06], [6.55, 6.04, 35.94], [5.35, 7.63, 35.68], [-0.83, 5.44, 35.69], [1.06, 4.84, 35.43], [-0.89, 8.65, 35.31], [7.84, 3.86, 34.52], [0.97, 2.15, 34.52], [-0.58, 6.53, 33.94], [6.29, 8.23, 33.94], [0.66, 4.27, 33.14], [5.7, 4.84, 33.03], [3.81, 5.44, 32.77], [6.9, 3.25, 32.77], [1.91, 6.04, 32.52], [-2.33, 6.61, 32.4], [-1.09, 4.35, 31.61], [1.32, 2.65, 31.61], [-0.25, 7.0, 31.05], [-2.65, 8.72, 31.01], [8.47, 2.22, 30.32], [6.56, 6.06, 30.08], [5.33, 7.64, 29.78], [-0.83, 5.44, 29.85], [1.06, 4.85, 29.55], [-0.86, 8.66, 29.58], [7.78, 3.81, 28.83], [0.92, 2.08, 28.86], [-0.65, 6.4, 27.99], [6.19, 8.11, 27.91], [0.61, 4.21, 27.22], [5.53, 4.61, 27.08], [3.71, 5.49, 27.12], [6.97, 3.23, 27.12], [1.83, 5.95, 26.64], [6.77, 6.39, 26.15], [-1.29, 4.41, 25.88], [1.5, 2.48, 25.97]], "largest_force_eV_per_A": 0.034}, "notes_on_the_results": {"warnings": ["In the slab of CaSnO₃, the elements' potentials have shifted from the bulk's by amounts that differ by 0.36 eV, and their mean places its edges.", "The crystals have begun to react or mix, and the values include that. These atoms have lost at least half of their shortest bonds to their own crystal, and are bonded to the other: 1 Ca of CaSnO₃ (from O to O).", "Alone, the slab of CaSnO₃ has rearranged, moving an atom of O by 1.2 Å. Its bare levels are that slab's, and the work is measured against it."]}, "run_times": ["structure search with the learned potential PET-MAD and D3 (240 atoms): 894 s on 16 vCPUs (AMD EPYC).", "r²SCAN+rVV10 potentials and edges of a bulk crystal in our DFT code (40 atoms): 15 s on 16 vCPUs (AMD EPYC).", "HSE06 band edges of a bulk crystal in our DFT code (40 atoms): 206 s on 60 vCPUs (AMD EPYC).", "r²SCAN+rVV10 potentials and edges of a bulk crystal in our DFT code (20 atoms): 6 s on 16 vCPUs (AMD EPYC).", "HSE06 band edges of a bulk crystal in our DFT code (20 atoms): 8 s on 60 vCPUs (AMD EPYC).", "r²SCAN+rVV10 relaxation of a slab in our DFT code, 7 runs (100 to 240 atoms): 171 to 7,930 s each on 16 vCPUs (AMD EPYC, Intel Xeon).", "r²SCAN+rVV10 single point of a slab in our DFT code, 2 runs (240 atoms): 1,200 to 1,308 s each on 60 vCPUs (Intel Xeon).", "r²SCAN+rVV10 single point of a slab in our DFT code, 2 runs (100 atoms): 217 to 583 s each on 16 vCPUs (AMD EPYC, Intel Xeon).", "r²SCAN+rVV10 relaxation of a slab in our DFT code (140 atoms): 91 s on 16 vCPUs (Intel Xeon).", "r²SCAN+rVV10 single point of a slab in our DFT code (140 atoms): 153 s on 16 vCPUs (Intel Xeon)."]}